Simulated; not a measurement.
{"material": "R-3m CaCN₂(01-12) on Fm-3m GeTe(110)", "family": "junctions of semiconductors and insulators", "design": {"substrate": "GeTe Fm-3m", "film": "CaCN2", "fit": 1}, "method": "One abrupt interface between two stoichiometric slabs in vacuum, at 0 K, with the film strained to the substrate. Indices are on the axes of each space group's standard setting. Each crystal was relaxed beforehand in r²SCAN+rVV10 in VASP. The learned potential PET-MAD ranked its faces and endings, and with D3 chose the arrangement, and but for magnetic metals and some other magnets set the film's thinning and inner displacements and each slab's far face, which DFT holds as they are. r²SCAN+rVV10 in our DFT code (PAW, 480 eV, dipole correction) relaxed up to 6 Å on each side of the interface, and the same atoms of each slab alone, for up to three pairs of endings. The values are those of the pair with the highest work of separation less the cost of its two cuts, which is the potential's less what the bare slabs gain in DFT. Band edges are those of the unstrained bulk crystals in HSE06, plus any spin–orbit shift from r²SCAN in VASP, lined up by the atoms' potentials in each slab's middle, and followed to the interface along any field there.", "check_against_measurements": {"summary": "The valence offsets were compared with published measurements on 103 pairs, whatever face was measured, and the conduction offsets on 40, many of them derived from measured gaps. They were 0.91 and 0.93 eV off (root mean square). Half of the valence offsets were within 0.38 eV, but 19 missed by over 1 eV, and the worst by 3.9 eV. Sorted afterwards, those with a face that is said to be made neutral by a partly filled plane, or with a warning of a field, did no better than predicting no change, and those with a gap of over 6 eV were about 1.2 eV off. The work and the dipole are unchecked. About a fifth of the library was added after this comparison: most of its magnets, ordered alloys and semimetals, every crystal of over 24 atoms, and those with Pr, Nd or a noble gas.", "properties": {"valence offset": {"bar": "missed, with a mean error in a change of 0.92 eV, against a bar of 0.35 and 1.76 for predicting no change", "least_change_taken_as_resolved": "0.95 eV"}, "conduction offset": {"bar": "missed, with a mean error in a change of 0.70 eV, against a bar of 0.35 and 1.42 for predicting no change", "least_change_taken_as_resolved": "0.95 eV"}}}, "known_limit": "Our DFT code often warns that a k-mesh, which is shifted off Γ, lacks the crystal's symmetry. For 107 bulk crystals with that warning, the HSE06 gaps were within 0.1 eV of VASP's. Its effect on the slabs is untested.", "warnings": ["Spin–orbit coupling may close or invert GeTe's gap, which these edges don't allow for, so they may be out by a few tenths of an eV.", "Nothing tests how far the two crystals would react in time, or whether this interface could be grown. Other faces, endings or oxygen contents can give very different values."], "substrate": {"formula": "GeTe", "space_group": "Fm-3m", "lattice_lengths_A": [5.945, 5.945, 5.945], "face": "(110)", "cells_in_the_ending": 1, "outer_planes_before_relaxing": "GeTe, GeTe at 2.1 Å", "on_the_relaxed_bare_face": "each element's outermost atom lies at a depth of 0.0 Å for Te and 0.3 Å for Ge", "hse06_gap_eV": 0.28, "r2scan_rvv10_gap_without_spin_orbit_coupling_eV": 0.12, "spin_orbit_coupling_included": true, "bare_ionisation_energy_eV": 4.54, "bare_electron_affinity_eV": 4.26}, "film": {"formula": "CaCN2", "space_group": "R-3m", "lattice_lengths_A": [3.667, 3.667, 14.834], "face": "(01-12)", "cells_in_the_ending": 1, "outer_planes_before_relaxing": "N, CaC at 0.5 Å, N at 1.0 Å, N at 2.9 Å", "on_the_relaxed_bare_face": "each element's outermost atom lies at a depth of 0.0 Å for N, 0.5 Å for C and 0.6 Å for Ca", "note": "The lattice lengths are the unstrained crystal's, and the bare levels the strained film's.", "hse06_gap_eV": 4.85, "r2scan_rvv10_gap_without_spin_orbit_coupling_eV": 3.92, "spin_orbit_coupling_included": false, "bare_ionisation_energy_eV": 5.64, "bare_electron_affinity_eV": 0.78}, "fit": "4 cells of CaCN₂(01-12) on 3 of GeTe(110), with [2-1-10] along [1-1-2], in 75.0 Å² and 178 atoms; the film is strained by −0.7% and −4.3% in the plane and +4.7% along its normal", "values": {"valence_offset_eV": -1.89, "conduction_offset_eV": 2.68, "work_of_separation_J_per_m2": 0.35, "shortest_distance_across_A": 2.17, "interface_dipole_eV": -0.79, "alignment": "straddling (type I), with the lower conduction edge in GeTe and the higher valence edge in GeTe"}, "standard_errors": {}, "definitions": {"valence_offset_eV": "The film's valence edge less the substrate's.", "conduction_offset_eV": "The film's conduction edge less the substrate's.", "work_of_separation_J_per_m2": "The energy to part the interface into two relaxed slabs, with the film still strained.", "shortest_distance_across_A": "The shortest distance between an atom of the substrate and one of the film.", "interface_dipole_eV": "How far joining raises the film's levels against the substrate's, from where a common vacuum level puts them."}, "search": ["the learned potential PET-MAD, with D3's dispersion, relaxed 32 placings, and has a work of separation of 0.40 J/m² for this one", "GeTe ends, before relaxing and in one cell of its face, in GeTe, GeTe at 2.1 Å", "CaCN₂ ends, before relaxing and in one cell of its face, in N, CaC at 0.5 Å, N at 1.0 Å, N at 2.9 Å"], "other_endings": [], "bonding": "shortest distance across 2.17 Å (N–Ge, the film's atom first); contacts within 1.17 times their covalent radii and 0.7 Å of both atoms' shortest: N–Ge 1.3 per nm² at 2.17 Å, Ca–Te 2.7 per nm² at 3.29–3.34 Å", "structure": {"cell_A": [[4.204, 5.945, 0.0], [-8.407, 5.945, 0.0], [0.0, 0.0, 56.0]], "symbols": "Ge Te Ge Te Ge Te Ge Te Ge Te Ge Te Ge Te Ge Te Ge Te Ge Te Ge Te Ge Te Ge Te Ge Te Ge Te Ge Te Ge Te Ge Te Ge Te Ge Te Ge Te Ge Te Ge Te Ge Te Ge Te Ge Te Ge Te Ge Te Ge Te Ge Te Ge Te Ge Te Ge Te N Ca C N N Ca C N N Ca C N N Ca C N N Ca C N N Ca C N N Ca C N N Ca C N N Ca C N N Ca C N N Ca C N N Ca C N N Ca C N N Ca C N N Ca C N N Ca C N N Ca C N N Ca C N N Ca C N N Ca C N N Ca C N N Ca C N N Ca C N N Ca C N N Ca C N N Ca C N N Ca C N N Ca C N", "substrate_atoms": 66, "positions_from_the_learned_potential_A": [[-4.2, 6.12, 6.86], [-4.2, 8.83, 6.57], [-2.1, 8.98, 8.45], [-2.1, 5.88, 8.7], [-4.2, 6.14, 10.98], [-4.2, 8.86, 10.9], [-2.1, 8.92, 12.93], [-2.1, 5.94, 12.93], [-4.2, 5.94, 15.03], [-4.2, 8.92, 15.03], [-2.1, 8.92, 17.14], [-2.1, 5.94, 17.14], [-4.2, 5.94, 19.24], [-4.2, 8.92, 19.24], [-2.1, 8.92, 21.34], [-2.1, 5.94, 21.34], [-4.18, 6.12, 23.33], [-4.17, 8.86, 23.38], [-2.15, 8.96, 25.78], [-2.04, 5.9, 25.5], [-4.32, 6.1, 27.76], [-4.36, 8.83, 27.57], [0.0, 0.17, 6.86], [0.0, 2.89, 6.57], [2.11, 3.04, 8.45], [-6.3, 5.88, 8.7], [0.0, 0.19, 10.98], [-0.0, 2.92, 10.9], [-6.31, 8.92, 12.93], [-6.31, 5.94, 12.93], [0.0, 0.0, 15.03], [0.0, 2.97, 15.03], [2.1, 2.97, 17.14], [-6.31, 5.94, 17.14], [0.0, 0.0, 19.24], [0.0, 2.97, 19.24], [2.1, 2.97, 21.34], [-6.31, 5.94, 21.34], [-0.01, 0.18, 23.3], [-0.02, 2.92, 23.34], [2.06, 3.02, 25.65], [-6.38, 5.86, 25.75], [-0.07, 0.25, 27.51], [0.03, 2.95, 27.53], [0.0, 6.12, 6.86], [0.0, 8.83, 6.57], [-2.1, 3.04, 8.45], [2.1, 5.88, 8.7], [0.0, 6.14, 10.98], [-0.0, 8.86, 10.9], [-2.1, 2.97, 12.93], [2.1, 5.94, 12.93], [0.0, 5.94, 15.03], [-0.0, 8.92, 15.03], [-2.1, 2.97, 17.14], [2.1, 5.94, 17.14], [0.0, 5.94, 19.24], [-0.0, 8.92, 19.24], [-2.1, 2.97, 21.34], [2.1, 5.94, 21.34], [-0.1, 6.11, 23.39], [-0.03, 8.85, 23.4], [-2.09, 3.1, 25.69], [2.09, 5.89, 25.66], [-0.03, 6.15, 27.47], [0.05, 8.87, 27.65], [-2.24, 8.56, 49.43], [-2.15, 6.27, 48.84], [-3.14, 9.19, 48.91], [0.15, 6.86, 48.37], [-2.46, 6.49, 46.48], [-0.18, 7.09, 45.92], [-3.33, 7.1, 45.87], [-6.31, 4.73, 45.27], [-0.59, 7.44, 43.53], [-4.63, 7.97, 42.88], [-1.48, 7.98, 42.88], [-2.37, 8.51, 42.23], [-4.87, 8.24, 40.48], [-2.61, 8.77, 39.82], [-1.55, 5.8, 39.83], [-4.54, 3.36, 39.18], [-2.84, 9.03, 37.42], [-2.68, 6.59, 36.77], [-3.73, 9.57, 36.77], [-0.41, 7.13, 36.12], [-3.1, 6.83, 34.36], [-0.81, 7.43, 33.78], [-3.95, 7.45, 33.74], [-6.9, 5.11, 33.11], [-1.11, 7.57, 31.36], [-5.12, 8.37, 30.75], [-2.0, 8.28, 30.9], [-2.88, 8.98, 30.44], [1.96, 5.59, 49.43], [2.05, 3.29, 48.84], [1.07, 6.22, 48.91], [-4.05, 9.83, 48.37], [1.74, 3.51, 46.48], [-4.38, 10.07, 45.92], [0.87, 4.12, 45.87], [-2.1, 1.76, 45.27], [-4.8, 10.41, 43.53], [-0.43, 5.0, 42.88], [2.72, 5.0, 42.88], [1.84, 5.54, 42.23], [-0.67, 5.26, 40.48], [1.6, 5.8, 39.82], [-5.76, 8.77, 39.83], [-0.34, 0.39, 39.18], [1.36, 6.06, 37.42], [1.52, 3.62, 36.77], [0.47, 6.59, 36.77], [-4.62, 10.1, 36.12], [1.14, 3.87, 34.35], [-4.99, 10.43, 33.73], [0.24, 4.47, 33.78], [-2.76, 2.13, 33.17], [3.09, 4.75, 31.25], [-0.89, 5.27, 30.85], [2.18, 5.37, 30.7], [1.27, 5.98, 30.17], [-4.34, 5.59, 49.43], [-4.25, 3.29, 48.84], [-5.24, 6.22, 48.91], [-1.95, 3.89, 48.37], [-4.57, 3.51, 46.48], [-2.28, 4.12, 45.92], [-5.44, 4.12, 45.87], [-4.21, 7.71, 45.27], [-2.69, 4.47, 43.53], [-6.74, 5.0, 42.88], [-3.58, 5.0, 42.88], [-4.47, 5.54, 42.23], [-6.97, 5.26, 40.48], [-4.71, 5.8, 39.82], [-3.66, 2.83, 39.83], [-2.44, 6.33, 39.18], [-4.94, 6.06, 37.42], [-4.78, 3.62, 36.77], [-5.83, 6.59, 36.77], [-2.52, 4.16, 36.12], [-5.2, 3.86, 34.36], [-2.92, 4.47, 33.77], [-6.05, 4.48, 33.74], [-4.81, 8.07, 33.11], [-3.37, 4.79, 31.2], [-7.24, 5.33, 30.75], [-4.16, 5.39, 30.51], [-4.98, 6.02, 29.81], [-0.14, 2.62, 49.43], [-0.05, 0.32, 48.84], [-1.03, 3.25, 48.91], [-6.15, 6.86, 48.37], [-0.36, 0.54, 46.48], [-6.48, 7.09, 45.92], [-1.23, 1.15, 45.87], [-0.0, 4.73, 45.27], [-6.9, 7.44, 43.53], [-2.53, 2.03, 42.88], [0.62, 2.03, 42.88], [-0.27, 2.57, 42.23], [-2.77, 2.29, 40.48], [-0.5, 2.82, 39.82], [-7.86, 5.8, 39.83], [1.76, 3.36, 39.18], [-0.74, 3.09, 37.42], [-0.58, 0.65, 36.77], [-1.63, 3.62, 36.77], [-6.72, 7.13, 36.12], [-0.97, 0.91, 34.33], [-7.07, 7.44, 33.75], [-1.86, 1.52, 33.75], [-0.65, 5.07, 33.2], [1.08, 1.7, 31.29], [-3.1, 2.31, 30.79], [0.08, 2.34, 30.95], [-0.9, 2.96, 30.6]], "relaxed_positions_A": [[-4.2, 6.12, 6.86], [-4.2, 8.83, 6.57], [-2.1, 8.98, 8.45], [-2.1, 5.88, 8.7], [-4.2, 6.14, 10.98], [-4.2, 8.86, 10.9], [-2.1, 8.92, 12.93], [-2.1, 5.94, 12.93], [-4.2, 5.94, 15.03], [-4.2, 8.92, 15.03], [-2.1, 8.92, 17.14], [-2.1, 5.94, 17.14], [-4.2, 5.94, 19.24], [-4.2, 8.92, 19.24], [-2.1, 8.92, 21.34], [-2.1, 5.94, 21.34], [-4.21, 6.17, 23.32], [-4.18, 8.9, 23.39], [-2.19, 9.02, 25.77], [-2.05, 5.96, 25.48], [-4.28, 6.16, 27.76], [-4.37, 8.9, 27.57], [0.0, 0.17, 6.86], [0.0, 2.89, 6.57], [2.11, 3.04, 8.45], [-6.3, 5.88, 8.7], [0.0, 0.19, 10.98], [-0.0, 2.92, 10.9], [-6.31, 8.92, 12.93], [-6.31, 5.94, 12.93], [0.0, 0.0, 15.03], [0.0, 2.97, 15.03], [2.1, 2.97, 17.14], [-6.31, 5.94, 17.14], [0.0, 0.0, 19.24], [0.0, 2.97, 19.24], [2.1, 2.97, 21.34], [-6.31, 5.94, 21.34], [-0.04, 0.22, 23.29], [-0.01, 2.95, 23.35], [2.05, 3.09, 25.65], [-6.35, 5.92, 25.78], [-0.07, 0.34, 27.52], [0.04, 3.02, 27.53], [0.0, 6.12, 6.86], [0.0, 8.83, 6.57], [-2.1, 3.04, 8.45], [2.1, 5.88, 8.7], [0.0, 6.14, 10.98], [-0.0, 8.86, 10.9], [-2.1, 2.97, 12.93], [2.1, 5.94, 12.93], [0.0, 5.94, 15.03], [0.0, 8.92, 15.03], [-2.1, 2.97, 17.14], [2.1, 5.94, 17.14], [0.0, 5.94, 19.24], [0.0, 8.92, 19.24], [-2.1, 2.97, 21.34], [2.1, 5.94, 21.34], [-0.1, 6.18, 23.38], [-0.01, 8.92, 23.41], [-2.09, 3.15, 25.69], [2.11, 5.95, 25.64], [-0.05, 6.21, 27.4], [0.04, 8.91, 27.63], [-2.22, 8.56, 49.38], [-2.13, 6.26, 48.78], [-3.11, 9.19, 48.85], [0.17, 6.86, 48.31], [-2.44, 6.49, 46.42], [-0.15, 7.09, 45.86], [-3.31, 7.1, 45.82], [-6.29, 4.73, 45.21], [-0.57, 7.44, 43.48], [-4.61, 7.97, 42.83], [-1.46, 7.97, 42.83], [-2.35, 8.51, 42.18], [-4.85, 8.23, 40.42], [-2.58, 8.77, 39.77], [-1.53, 5.8, 39.77], [-4.52, 3.36, 39.12], [-2.82, 9.03, 37.36], [-2.66, 6.59, 36.71], [-3.71, 9.57, 36.71], [-0.39, 7.13, 36.06], [-3.1, 6.84, 34.34], [-0.81, 7.44, 33.73], [-3.95, 7.46, 33.72], [-6.88, 5.14, 33.07], [-1.12, 7.58, 31.36], [-5.12, 8.39, 30.72], [-2.01, 8.31, 30.91], [-2.88, 9.03, 30.46], [1.99, 5.59, 49.38], [2.08, 3.29, 48.78], [1.09, 6.22, 48.85], [-4.03, 9.83, 48.31], [1.76, 3.51, 46.42], [-4.36, 10.07, 45.86], [0.89, 4.12, 45.82], [-2.08, 1.76, 45.21], [-4.77, 10.41, 43.48], [-0.41, 5.0, 42.83], [2.75, 5.0, 42.83], [1.86, 5.54, 42.18], [-0.64, 5.26, 40.42], [1.62, 5.79, 39.77], [-5.74, 8.77, 39.77], [-0.32, 0.39, 39.12], [1.38, 6.06, 37.36], [1.54, 3.62, 36.71], [0.5, 6.59, 36.71], [-4.6, 10.1, 36.06], [1.15, 3.89, 34.32], [-4.97, 10.46, 33.68], [0.25, 4.49, 33.74], [-2.76, 2.13, 33.15], [3.1, 4.78, 31.27], [-0.92, 5.3, 30.77], [2.18, 5.39, 30.72], [1.26, 6.0, 30.19], [-4.32, 5.59, 49.38], [-4.23, 3.29, 48.78], [-5.22, 6.22, 48.85], [-1.93, 3.89, 48.31], [-4.54, 3.51, 46.42], [-2.26, 4.12, 45.86], [-5.41, 4.12, 45.82], [-4.18, 7.71, 45.21], [-2.67, 4.47, 43.48], [-6.71, 5.0, 42.83], [-3.56, 5.0, 42.83], [-4.45, 5.54, 42.18], [-6.95, 5.26, 40.42], [-4.69, 5.79, 39.77], [-3.63, 2.83, 39.77], [-2.42, 6.33, 39.12], [-4.92, 6.06, 37.36], [-4.76, 3.62, 36.71], [-5.81, 6.59, 36.71], [-2.49, 4.16, 36.06], [-5.2, 3.88, 34.33], [-2.92, 4.49, 33.7], [-6.04, 4.51, 33.7], [-4.8, 8.08, 33.1], [-3.38, 4.82, 31.21], [-7.25, 5.37, 30.68], [-4.18, 5.43, 30.53], [-4.98, 6.06, 29.82], [-0.12, 2.62, 49.38], [-0.03, 0.32, 48.78], [-1.01, 3.25, 48.85], [-6.13, 6.86, 48.31], [-0.34, 0.54, 46.42], [-6.46, 7.09, 45.86], [-1.21, 1.15, 45.82], [0.02, 4.73, 45.21], [-6.88, 7.44, 43.48], [-2.51, 2.03, 42.83], [0.64, 2.03, 42.83], [-0.24, 2.56, 42.18], [-2.75, 2.29, 40.42], [-0.48, 2.82, 39.77], [-7.84, 5.8, 39.77], [1.78, 3.36, 39.12], [-0.72, 3.08, 37.36], [-0.56, 0.65, 36.71], [-1.61, 3.62, 36.71], [-6.7, 7.13, 36.06], [-0.97, 0.93, 34.31], [-7.08, 7.47, 33.7], [-1.87, 1.53, 33.73], [-0.64, 5.09, 33.15], [1.08, 1.74, 31.28], [-3.13, 2.34, 30.75], [0.07, 2.37, 30.96], [-0.92, 2.99, 30.64]], "largest_force_eV_per_A": 0.063}, "run_times": ["structure search with the learned potential PET-MAD and D3 (178 atoms): 583 s on 16 vCPUs (AMD EPYC).", "r²SCAN+rVV10 potentials and edges of a bulk crystal in our DFT code, 2 runs (2 to 4 atoms): 3 to 5 s each on 16 vCPUs (AMD EPYC).", "HSE06 band edges of a bulk crystal in our DFT code, 2 runs (2 to 4 atoms): 5 to 8 s each on 16 vCPUs (AMD EPYC, Intel Xeon).", "r²SCAN+rVV10 relaxation of a slab in our DFT code, 3 runs (66 to 178 atoms): 60 to 1,238 s each on 16 vCPUs (AMD EPYC, Intel Xeon).", "r²SCAN+rVV10 single point of a slab in our DFT code, 3 runs (66 to 178 atoms): 44 to 310 s each on 16 vCPUs (AMD EPYC)."]}